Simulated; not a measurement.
{"title": "A molecule breaks one of a surface atom's bonds (the etchant: Br₂; the proton's relay: none; the surface: Si(111), with one Cl on each top Si atom; the site: 1; the bond: to *Si (a back bond); the atom's end groups: Cl₂; the atom's bonds to the solid: 2; the earlier steps: 1 × Cl₂)", "sort": "a molecule breaks one of a surface atom's bonds", "series": [{"series": "A molecule breaks one of a surface atom's bonds (the proton's relay: none; the surface: Si(111), with one Cl on each top Si atom; the site: 1; the bond: to *Si (a back bond); the atom's end groups: Cl₂; the atom's bonds to the solid: 2; the earlier steps: 1 × Cl₂)", "what_changes": "the etchant", "here": "Br₂"}, {"series": "A molecule breaks one of a surface atom's bonds (the etchant: Br₂; the proton's relay: none; the atom's end groups: Cl₂; the atom's bonds to the solid: 2; the earlier steps: 1 × Cl₂; the kind of bond: one to the solid)", "what_changes": "the surface and its site", "here": "Si(111), with one Cl on each top Si atom; site 1; (*Si)₂SiCl₂; bond to *Si (a back bond)"}, {"series": "A molecule breaks one of a surface atom's bonds (the etchant: Br₂; the proton's relay: none; the surface: Si(111), with one Cl on each top Si atom; the site: 1; the atom's end groups at first: Cl; the kind of bond: one to the solid; the earlier steps' gas: Cl₂)", "what_changes": "the number of earlier steps on that atom", "here": "1, (*Si)₂SiCl₂, bond to *Si (a back bond)"}], "method": "The structures were to be converged with r²SCAN+rVV10 on a slab, in VASP 6.6.1, after any search for them with a learned potential.", "no_result": "The step wasn't searched, since the product of the earlier step (*Si)₃SiCl + Cl₂(g) → (*Si)₂SiCl₂ + *SiCl rearranged as it relaxed. ", "run_times": ["search for the lowest product with the learned potential PET-MAD and D3(BJ), 2 runs (74 atoms): 162 to 206 s each on 16 vCPUs (AMD EPYC).", "r²SCAN+rVV10 relaxation in VASP, with the learned potential PET-MAD choosing the steps (72 atoms): 556 s on 16 vCPUs (AMD EPYC).", "r²SCAN+rVV10 single point in VASP, after a rough start in RPBE, 5 runs (72 to 74 atoms): 278 to 555 s each on 32 vCPUs (AMD EPYC, Intel Xeon).", "r²SCAN+rVV10 relaxation of a molecule in VASP, with the learned potential PET-MAD choosing the steps (2 atoms): 92 s on 8 vCPUs (AMD EPYC).", "r²SCAN+rVV10 single point of a molecule in VASP, after a rough start in RPBE (2 atoms): 130 s on 8 vCPUs (AMD EPYC).", "r²SCAN+rVV10 relaxation in VASP, with the learned potential PET-MAD choosing the steps, 4 runs (74 atoms): 327 to 717 s each on 32 vCPUs (AMD EPYC, Intel Xeon)."]}